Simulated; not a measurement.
{"material": "P6₃mc GaN(11-20) on Fdd2 TiP₂S₆(100)", "family": "junctions of semiconductors and insulators", "design": {"substrate": "TiP2S6", "film": "GaN", "fit": 1}, "method": "One abrupt interface between two stoichiometric slabs in vacuum, at 0 K, with the film strained to the substrate. Indices are on the axes of each space group's standard setting. Each crystal was relaxed beforehand in r²SCAN+rVV10 in VASP. The learned potential PET-MAD ranked its faces and endings, and with D3 chose the arrangement, and but for magnetic metals and some other magnets set the film's thinning and inner displacements and each slab's far face, which DFT holds as they are. r²SCAN+rVV10 in our DFT code (PAW, 480 eV, dipole correction) relaxed up to 6 Å on each side of the interface, and the same atoms of each slab alone, for up to three pairs of endings. The values are those of the pair with the highest work of separation less the cost of its two cuts, which is the potential's less what the bare slabs gain in DFT. Band edges are those of the unstrained bulk crystals in HSE06, plus any spin–orbit shift from r²SCAN in VASP, lined up by the atoms' potentials in each slab's middle, and followed to the interface along any field there.", "check_against_measurements": {"summary": "The valence offsets were compared with published measurements on 103 pairs, whatever face was measured, and the conduction offsets on 40, many of them derived from measured gaps. They were 0.91 and 0.93 eV off (root mean square). Half of the valence offsets were within 0.38 eV, but 19 missed by over 1 eV, and the worst by 3.9 eV. Sorted afterwards, those with a face that is said to be made neutral by a partly filled plane, or with a warning of a field, did no better than predicting no change, and those with a gap of over 6 eV were about 1.2 eV off. The work and the dipole are unchecked. About a fifth of the library was added after this comparison: most of its magnets, ordered alloys and semimetals, every crystal of over 24 atoms, and those with Pr, Nd or a noble gas.", "properties": {"valence offset": {"bar": "missed, with a mean error in a change of 0.92 eV, against a bar of 0.35 and 1.76 for predicting no change", "least_change_taken_as_resolved": "0.95 eV"}, "conduction offset": {"bar": "missed, with a mean error in a change of 0.70 eV, against a bar of 0.35 and 1.42 for predicting no change", "least_change_taken_as_resolved": "0.95 eV"}}}, "warnings": ["Nothing tests whether the two crystals would react, or whether this interface could be grown. Other faces, endings or oxygen contents can give very different values."], "caution": "Some of these results are doubtful; see the notes after them.", "substrate": {"formula": "TiP2S6", "space_group": "Fdd2", "lattice_lengths_A": [7.633, 11.07, 21.064], "face": "(100)", "cells_in_the_ending": 1, "outer_planes_before_relaxing": "S₂, P at 1.2 Å, TiS₄ at 2.0 Å, P₂ at 3.0 Å", "hse06_gap_eV": 2.33, "r2scan_rvv10_gap_without_spin_orbit_coupling_eV": 1.57, "spin_orbit_coupling_included": false, "bare_ionisation_energy_eV": 7.03, "bare_electron_affinity_eV": 4.71}, "film": {"formula": "GaN", "space_group": "P6_3mc", "lattice_lengths_A": [3.182, 3.182, 5.183], "face": "(11-20)", "cells_in_the_ending": 1, "outer_planes_before_relaxing": "Ga₂N₂, Ga₂N₂ at 1.6 Å", "note": "The lattice lengths are the unstrained crystal's, and the bare levels the strained film's.", "hse06_gap_eV": 3.2, "r2scan_rvv10_gap_without_spin_orbit_coupling_eV": 2.32, "spin_orbit_coupling_included": true, "bare_ionisation_energy_eV": 6.65, "bare_electron_affinity_eV": 3.45}, "fit": "4 cells of GaN(11-20) on 1 of TiP₂S₆(100), with [1-100] along [010], in 116.6 Å² and 282 atoms; the film is strained by +1.6% and +0.4% in the plane and −0.4% along its normal", "values": {"valence_offset_eV": 0.22, "conduction_offset_eV": 1.09, "work_of_separation_J_per_m2": 0.48, "shortest_distance_across_A": 1.67, "interface_dipole_eV": -0.17, "alignment": "staggered (type II), with the lower conduction edge in TiP₂S₆ and the higher valence edge in GaN"}, "standard_errors": {}, "definitions": {"valence_offset_eV": "The film's valence edge less the substrate's.", "conduction_offset_eV": "The film's conduction edge less the substrate's.", "work_of_separation_J_per_m2": "The energy to part the interface into two relaxed slabs, with the film still strained.", "shortest_distance_across_A": "The shortest distance between an atom of the substrate and one of the film.", "interface_dipole_eV": "How far joining raises the film's levels against the substrate's, from where a common vacuum level puts them."}, "search": ["the learned potential PET-MAD, with D3's dispersion, relaxed 32 placings, and has a work of separation of 0.47 J/m² for this one", "TiP₂S₆ ends, before relaxing and in one cell of its face, in S₂, P at 1.2 Å, TiS₄ at 2.0 Å, P₂ at 3.0 Å", "GaN ends, before relaxing and in one cell of its face, in Ga₂N₂, Ga₂N₂ at 1.6 Å"], "other_endings": [], "bonding": "shortest distance across 1.67 Å (N–P, the film's atom first); contacts within 1.17 times their covalent radii and 0.7 Å of both atoms' shortest: N–P 0.9 per nm² at 1.67 Å, Ga–S 2.6 per nm² at 2.28–2.52 Å", "structure": {"cell_A": [[11.07, 0.0, 0.0], [-5.535, 10.532, 0.0], [0.0, 0.0, 53.76]], "symbols": "S S P S S Ti S S P P S S S Ti S S S P P S S S Ti S S S P P S S S Ti S S S P P S S S Ti S S S P P S S S Ti S S S P P S S S Ti S S S P P S S S Ti S S S P P S S S Ti S S S P P S S Ti S S P S S Ga Ga N N Ga Ga N N Ga Ga N N Ga Ga N N Ga Ga N N Ga Ga N N Ga Ga N N Ga Ga N N Ga Ga N N Ga Ga N N Ga Ga N N Ga Ga N N Ga Ga N N Ga Ga N N Ga Ga N N Ga Ga N N Ga Ga N N Ga Ga N N Ga Ga N N Ga Ga N N Ga Ga N N Ga Ga N N Ga Ga N N Ga Ga N N Ga Ga N N Ga Ga N N Ga Ga N N Ga Ga N N Ga Ga N N Ga Ga N N Ga Ga N N Ga Ga N N Ga Ga N N Ga Ga N N Ga Ga N N Ga Ga N N Ga Ga N N Ga Ga N N Ga Ga N N Ga Ga N N Ga Ga N N Ga Ga N N Ga Ga N N Ga Ga N N Ga Ga N N Ga Ga N N Ga Ga N N Ga Ga N N", "substrate_atoms": 90, "positions_from_the_learned_potential_A": [[7.41, 0.26, 7.3], [8.14, 3.62, 7.58], [7.43, 1.81, 8.4], [5.14, 5.65, 8.83], [5.78, 2.41, 9.45], [7.09, 4.41, 9.46], [-0.29, 1.65, 9.32], [5.67, 8.95, 9.18], [8.92, 1.78, 10.09], [5.96, 7.12, 9.95], [8.62, 3.55, 11.09], [2.42, 0.29, 10.89], [-3.23, 6.52, 10.4], [11.05, 0.0, 11.07], [2.9, 7.03, 11.29], [8.65, 0.18, 11.28], [2.54, 3.62, 11.2], [4.83, 7.13, 11.86], [2.09, 1.85, 12.1], [5.47, 8.81, 12.8], [0.33, 5.54, 12.85], [0.23, 1.64, 12.87], [2.75, 5.27, 12.98], [5.33, 1.66, 13.1], [5.2, 5.48, 12.96], [0.22, 8.88, 13.13], [3.46, 1.86, 13.84], [0.7, 7.12, 14.04], [3.02, 3.61, 14.75], [7.96, 0.27, 14.77], [2.56, 6.91, 14.79], [5.54, 0.01, 14.89], [-2.56, 6.91, 14.99], [3.11, 0.27, 15.02], [8.05, 3.61, 15.03], [-0.7, 7.12, 15.74], [7.61, 1.86, 15.95], [-0.25, 8.88, 16.66], [5.88, 5.54, 16.68], [5.75, 1.64, 16.7], [-2.77, 5.27, 16.8], [-0.21, 1.64, 16.9], [-0.34, 5.54, 16.93], [5.79, 8.88, 16.94], [9.0, 1.86, 17.65], [6.23, 7.12, 17.86], [8.56, 3.61, 18.57], [2.43, 0.27, 18.59], [-2.98, 6.91, 18.61], [0.0, 0.01, 18.71], [2.98, 6.91, 18.81], [8.64, 0.27, 18.83], [2.51, 3.61, 18.85], [4.84, 7.12, 19.56], [2.07, 1.86, 19.77], [5.28, 8.88, 20.48], [0.34, 5.54, 20.49], [0.21, 1.64, 20.52], [2.77, 5.27, 20.62], [5.32, 1.64, 20.72], [5.19, 5.54, 20.74], [0.25, 8.88, 20.76], [3.46, 1.86, 21.47], [0.72, 7.12, 21.68], [3.0, 3.61, 22.39], [7.97, 0.22, 22.41], [2.59, 6.93, 22.41], [5.54, 0.01, 22.5], [-2.47, 6.92, 22.75], [3.12, 0.27, 22.67], [8.39, 3.51, 22.68], [-0.6, 7.17, 23.46], [7.67, 1.83, 23.57], [-0.14, 8.93, 24.34], [6.12, 5.2, 24.25], [5.75, 1.77, 24.19], [-2.59, 5.17, 24.44], [10.63, 0.84, 24.92], [-0.21, 5.62, 24.69], [5.36, 8.26, 24.38], [8.86, 1.66, 25.43], [6.12, 6.76, 25.55], [8.87, 3.53, 26.19], [-3.06, 6.83, 26.31], [4.26, 9.43, 26.1], [2.95, 7.03, 26.6], [7.91, 0.35, 26.67], [4.7, 6.14, 27.26], [5.89, 9.13, 27.49], [5.07, 4.16, 26.99], [7.16, 4.6, 46.24], [0.17, 7.23, 46.24], [7.35, 6.41, 46.46], [-0.02, 9.04, 46.46], [-0.97, 4.46, 44.94], [-2.77, 7.1, 44.94], [-0.95, 6.43, 44.9], [-2.79, 9.07, 44.9], [7.35, 4.47, 43.28], [-0.02, 7.1, 43.28], [7.36, 6.44, 43.31], [-0.03, 9.08, 43.31], [-0.95, 4.46, 41.73], [-2.79, 7.1, 41.73], [-0.95, 6.43, 41.73], [-2.79, 9.07, 41.73], [7.35, 4.46, 40.14], [-0.03, 7.1, 40.14], [7.35, 6.43, 40.14], [-0.02, 9.07, 40.14], [-0.95, 4.46, 38.56], [-2.79, 7.1, 38.56], [-0.95, 6.43, 38.56], [-2.79, 9.07, 38.56], [7.35, 4.46, 36.97], [-0.03, 7.1, 36.97], [7.35, 6.43, 36.97], [-0.02, 9.07, 36.97], [-0.95, 4.46, 35.39], [-2.79, 7.1, 35.39], [-0.95, 6.43, 35.39], [-2.79, 9.07, 35.39], [7.35, 4.47, 33.81], [-0.02, 7.09, 33.81], [7.35, 6.43, 33.8], [-0.01, 9.06, 33.82], [-0.96, 4.47, 32.27], [-2.77, 7.09, 32.23], [-0.93, 6.44, 32.22], [-2.78, 9.06, 32.25], [7.34, 4.45, 30.62], [0.01, 7.09, 30.58], [7.36, 6.42, 30.59], [0.02, 9.06, 30.66], [-1.13, 4.56, 29.31], [-2.58, 7.18, 29.18], [-0.91, 6.37, 29.06], [-2.72, 9.02, 29.15], [1.62, 4.6, 46.24], [5.71, 7.23, 46.24], [1.82, 6.41, 46.46], [5.51, 9.04, 46.46], [4.57, 4.46, 44.94], [2.76, 7.1, 44.94], [4.58, 6.43, 44.9], [2.75, 9.07, 44.9], [1.81, 4.47, 43.28], [5.52, 7.1, 43.28], [1.82, 6.44, 43.31], [5.5, 9.08, 43.31], [4.58, 4.46, 41.73], [2.74, 7.1, 41.73], [4.58, 6.43, 41.73], [2.75, 9.07, 41.73], [1.82, 4.46, 40.14], [5.51, 7.1, 40.14], [1.81, 6.43, 40.14], [5.51, 9.07, 40.14], [4.58, 4.46, 38.56], [2.74, 7.1, 38.56], [4.58, 6.43, 38.56], [2.75, 9.07, 38.56], [1.82, 4.46, 36.97], [5.51, 7.1, 36.97], [1.81, 6.43, 36.97], [5.51, 9.07, 36.97], [4.58, 4.46, 35.39], [2.74, 7.1, 35.39], [4.58, 6.43, 35.39], [2.75, 9.07, 35.39], [1.82, 4.47, 33.81], [5.51, 7.09, 33.79], [1.83, 6.44, 33.79], [5.51, 9.06, 33.82], [4.57, 4.46, 32.24], [2.75, 7.11, 32.2], [4.59, 6.43, 32.16], [2.75, 9.07, 32.25], [1.8, 4.46, 30.63], [5.57, 7.11, 30.59], [1.86, 6.43, 30.57], [5.53, 9.05, 30.68], [4.46, 4.29, 29.19], [2.79, 7.25, 29.09], [4.61, 6.35, 28.93], [2.8, 9.08, 29.14], [1.62, 9.86, 46.24], [0.17, 1.96, 46.24], [7.35, 1.14, 46.46], [-0.02, 3.77, 46.46], [4.57, 9.73, 44.94], [8.3, 1.83, 44.94], [10.12, 1.17, 44.9], [8.28, 3.8, 44.9], [1.81, 9.74, 43.28], [-0.02, 1.84, 43.28], [7.36, 1.18, 43.31], [-0.03, 3.81, 43.31], [4.58, 9.73, 41.73], [8.28, 1.83, 41.73], [10.12, 1.17, 41.73], [8.28, 3.8, 41.73], [1.82, 9.73, 40.14], [-0.03, 1.83, 40.14], [7.35, 1.17, 40.14], [-0.02, 3.8, 40.14], [4.58, 9.73, 38.56], [8.28, 1.83, 38.56], [10.12, 1.17, 38.56], [8.28, 3.8, 38.56], [1.82, 9.73, 36.97], [-0.03, 1.83, 36.97], [7.35, 1.17, 36.97], [-0.02, 3.8, 36.97], [4.58, 9.73, 35.39], [8.28, 1.83, 35.39], [10.12, 1.17, 35.39], [8.28, 3.8, 35.39], [1.82, 9.73, 33.82], [-0.02, 1.83, 33.82], [7.34, 1.17, 33.82], [-0.02, 3.8, 33.83], [4.59, 9.73, 32.25], [8.29, 1.84, 32.25], [10.12, 1.17, 32.26], [8.27, 3.81, 32.25], [1.84, 9.74, 30.63], [-0.02, 1.83, 30.64], [7.35, 1.17, 30.66], [-0.02, 3.8, 30.68], [4.51, 9.85, 29.21], [8.46, 1.92, 29.27], [10.13, 1.17, 29.15], [8.28, 3.76, 29.13], [-3.91, 9.86, 46.24], [5.71, 1.96, 46.24], [1.82, 1.14, 46.46], [5.51, 3.77, 46.46], [-0.97, 9.73, 44.94], [2.76, 1.83, 44.94], [4.58, 1.17, 44.9], [2.75, 3.8, 44.9], [-3.72, 9.74, 43.28], [5.52, 1.84, 43.28], [1.82, 1.18, 43.31], [5.5, 3.81, 43.31], [-0.95, 9.73, 41.73], [2.74, 1.83, 41.73], [4.58, 1.17, 41.73], [2.75, 3.8, 41.73], [-3.72, 9.73, 40.14], [5.51, 1.83, 40.14], [1.81, 1.17, 40.14], [5.51, 3.8, 40.14], [-0.95, 9.73, 38.56], [2.74, 1.83, 38.56], [4.58, 1.17, 38.56], [2.75, 3.8, 38.56], [-3.72, 9.73, 36.97], [5.51, 1.83, 36.97], [1.81, 1.17, 36.97], [5.51, 3.8, 36.97], [-0.95, 9.73, 35.39], [2.74, 1.83, 35.39], [4.58, 1.17, 35.39], [2.75, 3.8, 35.39], [-3.72, 9.72, 33.81], [5.51, 1.83, 33.82], [1.81, 1.16, 33.83], [5.51, 3.8, 33.82], [-0.94, 9.72, 32.26], [2.75, 1.83, 32.27], [4.59, 1.16, 32.25], [2.74, 3.8, 32.25], [-3.72, 9.7, 30.63], [5.54, 1.81, 30.64], [1.8, 1.13, 30.69], [5.52, 3.78, 30.68], [-1.1, 9.86, 29.33], [2.88, 1.91, 29.33], [4.57, 1.15, 29.11], [2.69, 3.72, 29.15]], "relaxed_positions_A": [[7.41, 0.26, 7.3], [8.14, 3.62, 7.58], [7.43, 1.81, 8.4], [5.14, 5.65, 8.83], [5.78, 2.41, 9.45], [7.09, 4.41, 9.46], [-0.29, 1.65, 9.32], [5.67, 8.95, 9.18], [8.92, 1.78, 10.09], [5.96, 7.12, 9.95], [8.62, 3.55, 11.09], [2.42, 0.29, 10.89], [-3.23, 6.52, 10.4], [11.05, 0.0, 11.07], [2.9, 7.03, 11.29], [8.65, 0.18, 11.28], [2.54, 3.62, 11.2], [4.83, 7.13, 11.86], [2.09, 1.85, 12.1], [5.47, 8.81, 12.8], [0.33, 5.54, 12.85], [0.23, 1.64, 12.87], [2.75, 5.27, 12.98], [5.33, 1.66, 13.1], [5.2, 5.48, 12.96], [0.22, 8.88, 13.13], [3.46, 1.86, 13.84], [0.7, 7.12, 14.04], [3.02, 3.61, 14.75], [7.96, 0.27, 14.77], [2.56, 6.91, 14.79], [5.54, 0.01, 14.89], [-2.56, 6.91, 14.99], [3.11, 0.27, 15.02], [8.05, 3.61, 15.03], [-0.7, 7.12, 15.74], [7.61, 1.86, 15.95], [-0.25, 8.88, 16.66], [5.88, 5.54, 16.68], [5.75, 1.64, 16.7], [-2.77, 5.27, 16.8], [-0.21, 1.64, 16.9], [-0.34, 5.54, 16.93], [5.79, 8.88, 16.94], [9.0, 1.86, 17.65], [6.23, 7.12, 17.86], [8.56, 3.61, 18.57], [2.43, 0.27, 18.59], [-2.98, 6.91, 18.61], [0.0, 0.01, 18.71], [2.98, 6.91, 18.81], [8.64, 0.27, 18.83], [2.51, 3.61, 18.85], [4.84, 7.12, 19.56], [2.07, 1.86, 19.77], [5.28, 8.88, 20.48], [0.34, 5.54, 20.49], [0.21, 1.64, 20.52], [2.77, 5.27, 20.62], [5.32, 1.64, 20.72], [5.19, 5.54, 20.74], [0.25, 8.88, 20.76], [3.46, 1.86, 21.47], [0.71, 7.13, 21.68], [3.01, 3.62, 22.38], [7.98, 0.21, 22.42], [2.58, 6.92, 22.41], [5.55, 0.03, 22.53], [-2.49, 6.91, 22.72], [3.12, 0.28, 22.68], [8.35, 3.52, 22.66], [-0.62, 7.16, 23.44], [7.68, 1.83, 23.58], [-0.18, 8.93, 24.32], [6.08, 5.19, 24.25], [5.75, 1.76, 24.2], [-2.61, 5.18, 24.43], [10.61, 0.82, 24.93], [-0.22, 5.61, 24.67], [5.37, 8.27, 24.38], [8.87, 1.67, 25.44], [6.1, 6.75, 25.56], [8.85, 3.55, 26.17], [-3.07, 6.82, 26.28], [4.24, 9.36, 26.14], [2.94, 7.02, 26.59], [7.92, 0.37, 26.69], [4.7, 6.12, 27.27], [5.91, 9.15, 27.47], [5.08, 4.14, 27.01], [7.16, 4.59, 46.24], [0.18, 7.22, 46.24], [7.36, 6.4, 46.47], [-0.02, 9.04, 46.47], [-0.96, 4.46, 44.94], [-2.77, 7.09, 44.94], [-0.95, 6.43, 44.91], [-2.78, 9.06, 44.91], [7.35, 4.47, 43.29], [-0.01, 7.1, 43.29], [7.36, 6.44, 43.32], [-0.02, 9.07, 43.32], [-0.94, 4.46, 41.73], [-2.79, 7.09, 41.73], [-0.95, 6.43, 41.73], [-2.78, 9.06, 41.73], [7.36, 4.46, 40.15], [-0.02, 7.09, 40.15], [7.35, 6.43, 40.15], [-0.02, 9.06, 40.15], [-0.94, 4.46, 38.57], [-2.79, 7.09, 38.57], [-0.95, 6.43, 38.56], [-2.78, 9.06, 38.57], [7.36, 4.46, 36.98], [-0.02, 7.09, 36.98], [7.35, 6.43, 36.98], [-0.02, 9.06, 36.98], [-0.94, 4.46, 35.4], [-2.79, 7.09, 35.4], [-0.95, 6.43, 35.4], [-2.78, 9.06, 35.4], [7.35, 4.46, 33.82], [-0.01, 7.09, 33.81], [7.35, 6.43, 33.8], [-0.01, 9.06, 33.83], [-0.95, 4.47, 32.27], [-2.77, 7.09, 32.23], [-0.93, 6.44, 32.22], [-2.78, 9.06, 32.26], [7.35, 4.44, 30.62], [0.01, 7.09, 30.59], [7.36, 6.42, 30.6], [0.03, 9.05, 30.65], [-1.12, 4.56, 29.31], [-2.57, 7.19, 29.21], [-0.91, 6.37, 29.07], [-2.72, 9.02, 29.15], [1.63, 4.59, 46.24], [5.71, 7.22, 46.24], [1.82, 6.4, 46.47], [5.52, 9.04, 46.47], [4.57, 4.46, 44.94], [2.77, 7.09, 44.94], [4.59, 6.43, 44.91], [2.75, 9.06, 44.91], [1.82, 4.47, 43.29], [5.52, 7.1, 43.29], [1.83, 6.44, 43.32], [5.51, 9.07, 43.32], [4.59, 4.46, 41.73], [2.75, 7.09, 41.73], [4.59, 6.43, 41.73], [2.75, 9.06, 41.73], [1.82, 4.46, 40.15], [5.51, 7.09, 40.15], [1.82, 6.43, 40.15], [5.52, 9.06, 40.15], [4.59, 4.46, 38.57], [2.75, 7.09, 38.57], [4.59, 6.43, 38.56], [2.75, 9.06, 38.57], [1.82, 4.46, 36.98], [5.51, 7.09, 36.98], [1.82, 6.43, 36.98], [5.52, 9.06, 36.98], [4.59, 4.46, 35.4], [2.75, 7.09, 35.4], [4.59, 6.43, 35.4], [2.75, 9.06, 35.4], [1.82, 4.46, 33.82], [5.51, 7.09, 33.8], [1.83, 6.43, 33.79], [5.52, 9.05, 33.82], [4.57, 4.45, 32.25], [2.76, 7.11, 32.21], [4.6, 6.43, 32.16], [2.75, 9.07, 32.25], [1.8, 4.45, 30.64], [5.58, 7.11, 30.61], [1.86, 6.43, 30.57], [5.54, 9.04, 30.68], [4.46, 4.28, 29.2], [2.79, 7.24, 29.1], [4.61, 6.34, 28.92], [2.81, 9.08, 29.13], [1.63, 9.86, 46.24], [0.18, 1.96, 46.24], [7.36, 1.14, 46.47], [-0.02, 3.77, 46.47], [4.57, 9.73, 44.94], [8.3, 1.83, 44.94], [10.12, 1.16, 44.91], [8.29, 3.8, 44.91], [1.82, 9.73, 43.29], [-0.01, 1.83, 43.29], [7.36, 1.17, 43.32], [-0.02, 3.81, 43.32], [4.59, 9.73, 41.73], [8.28, 1.83, 41.73], [10.12, 1.16, 41.73], [8.29, 3.8, 41.73], [1.82, 9.73, 40.15], [-0.02, 1.83, 40.15], [7.35, 1.16, 40.15], [-0.02, 3.8, 40.15], [4.59, 9.73, 38.57], [8.28, 1.83, 38.57], [10.12, 1.16, 38.56], [8.29, 3.8, 38.57], [1.82, 9.73, 36.98], [-0.02, 1.83, 36.98], [7.35, 1.16, 36.98], [-0.02, 3.8, 36.98], [4.59, 9.73, 35.4], [8.28, 1.83, 35.4], [10.12, 1.16, 35.4], [8.29, 3.8, 35.4], [1.83, 9.73, 33.82], [-0.02, 1.83, 33.82], [7.35, 1.16, 33.82], [-0.01, 3.8, 33.83], [4.59, 9.73, 32.26], [8.29, 1.83, 32.26], [10.12, 1.16, 32.26], [8.28, 3.81, 32.25], [1.85, 9.74, 30.62], [-0.01, 1.83, 30.65], [7.35, 1.16, 30.65], [-0.02, 3.8, 30.69], [4.52, 9.85, 29.23], [8.46, 1.92, 29.27], [10.14, 1.18, 29.15], [8.29, 3.76, 29.13], [-3.91, 9.86, 46.24], [5.71, 1.96, 46.24], [1.82, 1.14, 46.47], [5.52, 3.77, 46.47], [-0.96, 9.73, 44.94], [2.77, 1.83, 44.94], [4.59, 1.16, 44.91], [2.75, 3.8, 44.91], [-3.72, 9.73, 43.29], [5.52, 1.83, 43.29], [1.83, 1.17, 43.32], [5.51, 3.81, 43.32], [-0.94, 9.73, 41.73], [2.75, 1.83, 41.73], [4.59, 1.16, 41.73], [2.75, 3.8, 41.73], [-3.71, 9.73, 40.15], [5.51, 1.83, 40.15], [1.82, 1.16, 40.15], [5.52, 3.8, 40.15], [-0.94, 9.73, 38.57], [2.75, 1.83, 38.57], [4.59, 1.16, 38.56], [2.75, 3.8, 38.57], [-3.71, 9.73, 36.98], [5.51, 1.83, 36.98], [1.82, 1.16, 36.98], [5.52, 3.8, 36.98], [-0.94, 9.73, 35.4], [2.75, 1.83, 35.4], [4.59, 1.16, 35.4], [2.75, 3.8, 35.4], [-3.71, 9.72, 33.82], [5.52, 1.83, 33.82], [1.81, 1.16, 33.83], [5.52, 3.8, 33.82], [-0.94, 9.72, 32.26], [2.75, 1.82, 32.27], [4.59, 1.16, 32.25], [2.74, 3.8, 32.25], [-3.71, 9.7, 30.64], [5.54, 1.8, 30.64], [1.8, 1.12, 30.69], [5.53, 3.78, 30.68], [-1.09, 9.86, 29.32], [2.87, 1.91, 29.32], [4.57, 1.15, 29.11], [2.69, 3.73, 29.16]], "largest_force_eV_per_A": 0.076}, "notes_on_the_results": {"known_limit": "An outer plane is only partly filled on TiP₂S₆(100) (which keeps S₂ of a plane of TiS₆). Such a face's bare levels may be far from a real surface's, and so may the line-up where the crystals hardly bond. The comparison with measurements didn't count these among its partly filled polar planes. The crystals have begun to react or mix, which the values include, where atoms have lost at least half of their shortest bonds to their own crystal and are bonded to the other: 1 S of TiP₂S₆ (from P to Ga). Our DFT code often warns that a k-mesh, which is shifted off Γ, lacks the crystal's symmetry. For 107 bulk crystals with that warning, the HSE06 gaps were within 0.1 eV of VASP's. Its effect on the slabs is untested.", "warnings": ["The joined cell has rearranged, moving an atom of S in TiP₂S₆ by 2.0 Å, and another search could end elsewhere.", "Alone, the slab of TiP₂S₆ has rearranged, moving an atom of Ti by 1.5 Å, much as in the joined cell. Its bare levels are that slab's, and the work is measured against it."]}, "run_times": ["structure search with the learned potential PET-MAD and D3 (282 atoms): 1,000 s on 16 vCPUs (AMD EPYC).", "r²SCAN+rVV10 potentials and edges of a bulk crystal in our DFT code, 2 runs (4 to 18 atoms): 6 to 48 s each on 16 vCPUs (Intel Xeon).", "HSE06 band edges of a bulk crystal in our DFT code, 2 runs (4 to 18 atoms): 9 to 22 s each on 16 vCPUs (AMD EPYC, Intel Xeon).", "r²SCAN+rVV10 relaxation of a slab in our DFT code, 3 runs (90 to 282 atoms): 49 to 1,242 s each on 16 vCPUs (AMD EPYC, Intel Xeon).", "r²SCAN+rVV10 single point of a slab in our DFT code, 3 runs (90 to 282 atoms): 51 to 263 s each on 16 vCPUs (AMD EPYC, Intel Xeon)."]}